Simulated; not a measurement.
{"property": "wetting of a surface by a metal: the energies of its first pseudomorphic layers", "metal": "W", "substrate": "Ta(100)", "series": ["Whole layers on Ta(100), by the metal", "Whole layers of W, by the substrate"], "slab": "The slab was cut from the bulk crystal, and its lowest 2 atoms are held. Its cell has 10 atoms.", "method": "Plane-wave PAW DFT, with a dipole correction, a 15×15 k-mesh and 0.15 eV of Gaussian smearing, from which the energies are extrapolated to none. r²SCAN+rVV10 (cutoff 450 eV) chose the structures. PBEsol (420 eV), rev-vdW-DF2 (420 eV) and RPBE (420 eV) relaxed those again wherever they give a value, with no wider search. Each of these has its own lattice constant. In the DFT code each final energy had a search for lower electronic states with collinear spins, which doesn't try every magnetic order. There is no spin–orbit, zero-point or thermal term, and no vibrations were calculated. The free atom is in each method's lowest state, which needn't be the real atom's.", "search": "Each layer has one atom in the face's smallest cell. It was relaxed from each deep hollow of the best stack so far. Each method then relaxed the best again from a shifted start with no symmetry, while the other places may be saddles. The buried layer began as the first, with its atom and the substrate's top one swapped. The face's smallest cell allows nothing with a longer period, such as a slightly denser or looser layer, a dislocation, a ripple, or an alloy or antiferromagnetic order within a layer, any of which could lie lower. The clean face is unreconstructed too, which favours wetting where the real one reconstructs.", "definitions": "A layer's energy is the best stack's with it less the best without it, for each atom, over the unstrained bulk metal. If the first is negative, a whole layer is lower than large islands on this bare surface, so the metal wets it in equilibrium. If it's positive, this pseudomorphic layer alone doesn't wet.", "known_errors": "This method missed our own mark against measurements. In r²SCAN+rVV10 the first layer's sign gave the observed growth in 29 of 35 pairs, and wrongly said 'wets' in 1 and 'does not wet' in 5, while guessing that metals alone are wetted gets 29. Most of the latter misses are cobalt's. Real growth needn't be in equilibrium, and no nitride or carbide was among those pairs. On twelve of their own faces, metals' layers, which should be zero, were within 0.04 eV of it (about 1% of their cohesive energies). The smallest cell can hold a layer that isn't stable. Growing a stack layer by layer can miss a lower one. ", "layers'_energies_over_the_bulk_metal_eV": {"layer 1": {"r²SCAN+rVV10": 0.73, "PBEsol": 0.67, "rev-vdW-DF2": 0.62, "RPBE": 0.63}, "layer 2": {"r²SCAN+rVV10": 0.13, "PBEsol": 0.1, "rev-vdW-DF2": 0.1, "RPBE": 0.12}, "layer 3": {"r²SCAN+rVV10": 0.26, "PBEsol": 0.24, "rev-vdW-DF2": 0.23, "RPBE": 0.25}}, "agreement_on_the_sign": {"layer 1": "all 4 methods agree", "layer 2": "all 4 methods agree", "layer 3": "all 4 methods agree"}, "first_layer's_change_of_the_surface_energy_J_per_m2": {"r²SCAN+rVV10": 1.08, "PBEsol": 0.99, "rev-vdW-DF2": 0.92, "RPBE": 0.9}, "first_layer's_binding_against_free_atoms_eV": {"r²SCAN+rVV10": 7.62, "PBEsol": 8.48, "rev-vdW-DF2": 8.11, "RPBE": 7.03}, "first_layer_buried_under_the_substrate's_top_layer_over_lying_on_it_eV": {"r²SCAN+rVV10": -0.81, "PBEsol": -0.75, "rev-vdW-DF2": -0.71, "RPBE": -0.69}, "free_atom's_unpaired_electrons": {"r²SCAN+rVV10": 6.0, "PBEsol": 6.0, "rev-vdW-DF2": 6.0, "RPBE": 6.0}, "bulk_metal_cohesive_energy_eV": {"r²SCAN+rVV10": 8.35, "PBEsol": 9.14, "rev-vdW-DF2": 8.73, "RPBE": 7.65}, "in_r²SCAN+rVV10": {"surface_cell_ang": [[3.294, 0.0], [0.0, 3.294]], "bulk_metal": "bcc, with a = 3.162 Å", "principal_strains_of_the_layers_percent": {"against its own bcc (100)": [4.2, 4.2]}, "clean_slab": {"work_function_eV": 3.91}, "with 1 layer": {"neighbours_beneath_from_the_first_layer_up": ["4 Ta at 2.65 Å and 1 Ta at 2.97 Å, and straight above Ta at a depth of 2.97 Å"], "bader_charges_from_the_first_layer_up_e": [-0.61], "Hirshfeld_moments_from_the_first_layer_up_muB": [0.0], "top_layer's_d_band_centre_within_-10_to_8_eV_of_the_Fermi_level_eV": 0.25, "work_function_eV": 4.11, "atoms_ang": ["Ta 0.000 0.000 2.000", "Ta 1.647 1.647 3.647", "Ta 0.000 0.000 5.258", "Ta 1.647 1.647 6.950", "Ta 0.000 0.000 8.577", "Ta 1.647 1.647 10.226", "Ta 0.000 0.000 11.907", "Ta 1.647 1.647 13.519", "Ta 0.000 0.000 15.147", "Ta 1.647 1.647 16.851", "W 3.294 3.294 18.117"]}, "with 2 layers": {"neighbours_beneath_from_the_first_layer_up": ["4 Ta at 2.86 Å and 1 Ta at 3.29 Å, and straight above Ta at a depth of 3.29 Å", "4 W at 2.65 Å and 1 Ta at 2.93 Å, and straight above Ta at a depth of 2.93 Å"], "bader_charges_from_the_first_layer_up_e": [-0.25, -0.2], "Hirshfeld_moments_from_the_first_layer_up_muB": [-0.04, 0.49], "top_layer's_d_band_centre_within_-10_to_8_eV_of_the_Fermi_level_eV": 0.09, "work_function_eV": 4.13, "atoms_ang": ["Ta 0.000 0.000 2.000", "Ta 1.647 1.647 3.647", "Ta 0.000 0.000 5.256", "Ta 1.647 1.647 6.948", "Ta 0.000 0.000 8.590", "Ta 1.647 1.647 10.229", "Ta 0.000 0.000 11.891", "Ta 1.647 1.647 13.554", "Ta 0.000 0.000 15.161", "Ta 1.647 1.647 16.792", "W 3.294 3.294 18.452", "W 4.941 4.941 19.724"]}, "with 3 layers": {"neighbours_beneath_from_the_first_layer_up": ["4 Ta at 2.78 Å and 1 Ta at 3.17 Å, and straight above Ta at a depth of 3.17 Å", "4 W at 2.83 Å and 1 Ta at 3.13 Å, and straight above Ta at a depth of 3.13 Å", "4 W at 2.66 Å and 1 W at 2.88 Å, and straight above W at a depth of 2.88 Å"], "bader_charges_from_the_first_layer_up_e": [-0.33, 0.06, -0.18], "Hirshfeld_moments_from_the_first_layer_up_muB": [0.07, -0.04, 0.65], "top_layer's_d_band_centre_within_-10_to_8_eV_of_the_Fermi_level_eV": 0.13, "work_function_eV": 4.05, "atoms_ang": ["Ta 0.000 0.000 2.000", "Ta 1.647 1.647 3.647", "Ta 0.000 0.000 5.259", "Ta 1.647 1.647 6.949", "Ta 0.000 0.000 8.583", "Ta 1.647 1.647 10.236", "Ta 0.000 0.000 11.897", "Ta 1.647 1.647 13.535", "Ta 0.000 0.000 15.179", "Ta 1.647 1.647 16.820", "W 3.294 3.294 18.345", "W 4.941 4.941 19.950", "W 6.588 6.588 21.225"]}, "with the buried layer": {"top_atoms_ang": ["Ta 1.647 1.647 13.512", "Ta 0.000 0.000 15.196", "W 1.647 1.647 16.810", "Ta 3.294 3.294 18.176"]}}, "run_times": ["r²SCAN+rVV10 relaxation of a bulk metal in the DFT code, 2 runs (1 atoms): 9 to 12 s each on 8 vCPUs (AMD EPYC).", "r²SCAN+rVV10 relaxation of a clean slab (10 atoms): 170 s on 16 vCPUs (AMD EPYC).", "r²SCAN+rVV10 relaxation of whole layers, with the search for lower states, in the DFT code, 4 runs (11 to 13 atoms): 221 to 545 s each on 8 vCPUs (AMD EPYC).", "r²SCAN+rVV10 relaxation of whole layers from a shifted start, with no symmetry, in the DFT code, 8 runs (11 to 13 atoms): 70 to 430 s each on 8 vCPUs (AMD EPYC).", "PBEsol relaxation of a bulk metal in the DFT code, 2 runs (1 atoms): 8 s each on 8 vCPUs (AMD EPYC).", "PBEsol relaxation of a clean slab (10 atoms): 13 s on 16 vCPUs (AMD EPYC).", "PBEsol relaxation of whole layers, with the search for lower states, in the DFT code, 4 runs (11 to 13 atoms): 100 to 156 s each on 8 vCPUs (AMD EPYC).", "PBEsol relaxation of whole layers from a shifted start, with no symmetry, in the DFT code, 4 runs (11 to 13 atoms): 53 to 73 s each on 8 vCPUs (AMD EPYC).", "rev-vdW-DF2 relaxation of a bulk metal in the DFT code, 2 runs (1 atoms): 11 to 12 s each on 8 vCPUs (AMD EPYC).", "rev-vdW-DF2 relaxation of a clean slab (10 atoms): 19 s on 16 vCPUs (AMD EPYC).", "rev-vdW-DF2 relaxation of whole layers, with the search for lower states, in the DFT code, 4 runs (11 to 13 atoms): 104 to 251 s each on 8 vCPUs (AMD EPYC).", "rev-vdW-DF2 relaxation of whole layers from a shifted start, with no symmetry, in the DFT code, 4 runs (11 to 13 atoms): 68 to 104 s each on 8 vCPUs (AMD EPYC).", "RPBE relaxation of a bulk metal in the DFT code, 2 runs (1 atoms): 7 to 9 s each on 8 vCPUs (AMD EPYC).", "RPBE relaxation of a clean slab (10 atoms): 15 s on 16 vCPUs (AMD EPYC).", "RPBE relaxation of whole layers, with the search for lower states, in the DFT code, 4 runs (11 to 13 atoms): 92 to 181 s each on 8 vCPUs (AMD EPYC).", "RPBE relaxation of whole layers from a shifted start, with no symmetry, in the DFT code, 4 runs (11 to 13 atoms): 51 to 96 s each on 8 vCPUs (AMD EPYC).", "r²SCAN+rVV10 single point of a clean slab, with the search for lower states, in the DFT code (10 atoms): 134 s on 16 vCPUs (AMD EPYC).", "r²SCAN+rVV10 states of a free atom in the DFT code (1 atoms): 31 s on 8 vCPUs (AMD EPYC).", "PBEsol single point of a clean slab, with the search for lower states, in the DFT code (10 atoms): 64 s on 16 vCPUs (AMD EPYC).", "PBEsol states of a free atom in the DFT code (1 atoms): 13 s on 8 vCPUs (AMD EPYC).", "rev-vdW-DF2 single point of a clean slab, with the search for lower states, in the DFT code (10 atoms): 68 s on 16 vCPUs (AMD EPYC).", "rev-vdW-DF2 states of a free atom in the DFT code (1 atoms): 30 s on 8 vCPUs (AMD EPYC).", "RPBE single point of a clean slab, with the search for lower states, in the DFT code (10 atoms): 77 s on 16 vCPUs (AMD EPYC).", "RPBE states of a free atom in the DFT code (1 atoms): 13 s on 8 vCPUs (AMD EPYC)."]}